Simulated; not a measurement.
{"series": "Wet etching by HF₂⁻, with 3 further water molecules: Sn(OH)₃ bound to a metal through O", "what_changes": "the group that leaves", "about": "These values are gathered from the members' own records, and the series may have further members that aren't given here. A pair of members is compared in the methods that have both. The methods disagree on it if two put it in opposite orders, each by more than any stated margin, and it's otherwise too close to tell if one is within that margin. Signs are counted likewise. A percentage is null where the mean size is within the margin. Agreement between methods doesn't show that they're right.", "quantities": [{"quantity": "the free-energy barrier at 25 °C, in kJ/mol, as the largest rise from the separate reactants, their complex or an intermediate", "methods_and_checks": ["Each cluster is a free molecule, whose name gives the bond that breaks after a dash, or as atoms 1 and 2 of its SMILES, and one step's rate isn't a film's etch rate. The functionals' values are def2-TZVPD single points by PySCF 2.15.1, in SMD water unless another continuum is named, on B3LYP-D4's structures, which a learned potential proposed, and with B3LYP-D4's vibrations. Any CCSD(T) is Psi4 1.11's DLPNO, with MP2's correction to the basis limit and ωB97M-V's solvation. The separate reactants are the cluster alone, and the etchant with its waters, each at 1 mol/L but for water, which is pure. Every method's barrier is along the path whose top is the lowest found by ωB97M-V, though it may start from a minimum beside that path, and every method's highest free energy is on that same path, which needn't be the lowest by the other methods. These calculations missed their check against measurements. ωB97M-V's barriers are 13 kJ/mol (17%) off on average for molecules in water, and order 49 of 53 clearly different pairs rightly, but its differences are about as far off as the measured ones are large. Against films' etch rates it's 27 kJ/mol (30%) off for Si, Ge and their compounds, and 44 (54%) too low for metals' oxides. It orders only 24 of 35 clear pairs of films rightly, and wrongly makes nitride faster than silica in dilute HF, and Ge slower than Si in H₂O₂.", "A metal starts with at most four neighbours here, fewer than it has in many solids, and so may react far more easily than its film. Its levels include its uptake of water, which is taken to be fast, so they aren't like for like with a nonmetal's. It can take up only the case's own few waters, which it shares with any second metal, so it may still have too few."], "members": [{"member": "Sn(OH)₃–OIn(OH)₂(H₂O)", "note": "Binding first.", "ωB97M-V": 68.6, "PBE0-D3(BJ)": 58.7, "r²SCAN-D4": 67.1, "LC-ωPBE-D3(BJ)": 69.5, "ωB97M-V in C-PCM": 75.3}, {"member": "Sn(OH)₃–OGa(OH)₂(H₂O)", "note": "Binding first.", "ωB97M-V": 38.4, "PBE0-D3(BJ)": 33.4, "r²SCAN-D4": 38.7, "LC-ωPBE-D3(BJ)": 37.7, "ωB97M-V in C-PCM": 39.1}, {"member": "Sn(OH)₃–OZn(OH)(H₂O)₂", "note": "Binding first.", "ωB97M-V": 66.8, "PBE0-D3(BJ)": 60.3, "r²SCAN-D4": 65.0, "LC-ωPBE-D3(BJ)": 65.1, "ωB97M-V in C-PCM": 84.0}, {"member": "Sn(OH)₃–OSn(OH)₃", "note": "Binding first.", "ωB97M-V": 53.7, "PBE0-D3(BJ)": 50.9, "r²SCAN-D4": 56.5, "LC-ωPBE-D3(BJ)": 56.4, "ωB97M-V in C-PCM": 51.0}], "agreement": {"margin": 4.0, "all methods": {"on_each_member's_sign": {"agree": 4, "disagree": 0}, "on_each_pair's_order": {"agree": 5, "disagree": 1}}, "PBE0-D3(BJ) against ωB97M-V": {"on_each_member's_sign": {"agree": 4, "disagree": 0}, "on_each_pair's_order": {"agree": 5, "disagree": 0, "too_close_to_tell": 1}, "mean_difference": -6.05, "mean_absolute_difference_as_percent_of_the_mean_size": 10.6, "mean_absolute_difference_in_changes_between_members_as_percent_of_their_mean_size": 22.0}, "r²SCAN-D4 against ωB97M-V": {"on_each_member's_sign": {"agree": 4, "disagree": 0}, "on_each_pair's_order": {"agree": 5, "disagree": 0, "too_close_to_tell": 1}, "mean_difference": -0.05, "mean_absolute_difference_as_percent_of_the_mean_size": 2.8, "mean_absolute_difference_in_changes_between_members_as_percent_of_their_mean_size": 15.0}, "LC-ωPBE-D3(BJ) against ωB97M-V": {"on_each_member's_sign": {"agree": 4, "disagree": 0}, "on_each_pair's_order": {"agree": 5, "disagree": 0, "too_close_to_tell": 1}, "mean_difference": 0.3, "mean_absolute_difference_as_percent_of_the_mean_size": 2.6, "mean_absolute_difference_in_changes_between_members_as_percent_of_their_mean_size": 14.3}, "ωB97M-V in C-PCM against ωB97M-V": {"on_each_member's_sign": {"agree": 4, "disagree": 0}, "on_each_pair's_order": {"agree": 5, "disagree": 0, "too_close_to_tell": 1}, "mean_difference": 5.48, "mean_absolute_difference_as_percent_of_the_mean_size": 12.0, "mean_absolute_difference_in_changes_between_members_as_percent_of_their_mean_size": 63.4}}}, {"quantity": "the path's highest free energy above the separate reactants at 25 °C, in kJ/mol", "methods_and_checks": ["Each cluster is a free molecule, whose name gives the bond that breaks after a dash, or as atoms 1 and 2 of its SMILES, and one step's rate isn't a film's etch rate. The functionals' values are def2-TZVPD single points by PySCF 2.15.1, in SMD water unless another continuum is named, on B3LYP-D4's structures, which a learned potential proposed, and with B3LYP-D4's vibrations. Any CCSD(T) is Psi4 1.11's DLPNO, with MP2's correction to the basis limit and ωB97M-V's solvation. The separate reactants are the cluster alone, and the etchant with its waters, each at 1 mol/L but for water, which is pure. Every method's barrier is along the path whose top is the lowest found by ωB97M-V, though it may start from a minimum beside that path, and every method's highest free energy is on that same path, which needn't be the lowest by the other methods. These calculations missed their check against measurements. ωB97M-V's barriers are 13 kJ/mol (17%) off on average for molecules in water, and order 49 of 53 clearly different pairs rightly, but its differences are about as far off as the measured ones are large. Against films' etch rates it's 27 kJ/mol (30%) off for Si, Ge and their compounds, and 44 (54%) too low for metals' oxides. It orders only 24 of 35 clear pairs of films rightly, and wrongly makes nitride faster than silica in dilute HF, and Ge slower than Si in H₂O₂.", "A metal starts with at most four neighbours here, fewer than it has in many solids, and so may react far more easily than its film. Its levels include its uptake of water, which is taken to be fast, so they aren't like for like with a nonmetal's. It can take up only the case's own few waters, which it shares with any second metal, so it may still have too few."], "members": [{"member": "Sn(OH)₃–OIn(OH)₂(H₂O)", "ωB97M-V": -55.9, "PBE0-D3(BJ)": -38.5, "r²SCAN-D4": -72.8, "LC-ωPBE-D3(BJ)": -45.6, "ωB97M-V in C-PCM": -71.7}, {"member": "Sn(OH)₃–OGa(OH)₂(H₂O)", "ωB97M-V": -25.6, "PBE0-D3(BJ)": -15.7, "r²SCAN-D4": -42.8, "LC-ωPBE-D3(BJ)": -15.9, "ωB97M-V in C-PCM": -38.1}, {"member": "Sn(OH)₃–OZn(OH)(H₂O)₂", "ωB97M-V": -60.0, "PBE0-D3(BJ)": -43.5, "r²SCAN-D4": -72.5, "LC-ωPBE-D3(BJ)": -48.8, "ωB97M-V in C-PCM": -70.4}, {"member": "Sn(OH)₃–OSn(OH)₃", "ωB97M-V": -69.1, "PBE0-D3(BJ)": -47.6, "r²SCAN-D4": -85.9, "LC-ωPBE-D3(BJ)": -54.9, "ωB97M-V in C-PCM": -86.0}], "agreement": {"margin": 4.0, "all methods": {"on_each_member's_sign": {"agree": 4, "disagree": 0}, "on_each_pair's_order": {"agree": 5, "disagree": 0, "too_close_to_tell": 1}}, "PBE0-D3(BJ) against ωB97M-V": {"on_each_member's_sign": {"agree": 4, "disagree": 0}, "on_each_pair's_order": {"agree": 6, "disagree": 0}, "mean_difference": 16.3, "mean_absolute_difference_as_percent_of_the_mean_size": 31.0, "mean_absolute_difference_in_changes_between_members_as_percent_of_their_mean_size": 26.5}, "r²SCAN-D4 against ωB97M-V": {"on_each_member's_sign": {"agree": 4, "disagree": 0}, "on_each_pair's_order": {"agree": 5, "disagree": 0, "too_close_to_tell": 1}, "mean_difference": -15.9, "mean_absolute_difference_as_percent_of_the_mean_size": 30.1, "mean_absolute_difference_in_changes_between_members_as_percent_of_their_mean_size": 10.5}, "LC-ωPBE-D3(BJ) against ωB97M-V": {"on_each_member's_sign": {"agree": 4, "disagree": 0}, "on_each_pair's_order": {"agree": 5, "disagree": 0, "too_close_to_tell": 1}, "mean_difference": 11.3, "mean_absolute_difference_as_percent_of_the_mean_size": 21.6, "mean_absolute_difference_in_changes_between_members_as_percent_of_their_mean_size": 10.7}, "ωB97M-V in C-PCM against ωB97M-V": {"on_each_member's_sign": {"agree": 4, "disagree": 0}, "on_each_pair's_order": {"agree": 5, "disagree": 0, "too_close_to_tell": 1}, "mean_difference": -13.9, "mean_absolute_difference_as_percent_of_the_mean_size": 26.4, "mean_absolute_difference_in_changes_between_members_as_percent_of_their_mean_size": 16.9}}}]}